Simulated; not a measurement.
{"property": "local vibrational modes of a defect", "host": "zinc-blende GaSb", "formula": "GaSb", "defect": "Zn on a site of Ga paired with an interstitial H", "symbol": "Zn_Ga–H_i", "charge": "0", "space_group_of_the_host": "F-43m", "series": ["Local modes of an interstitial H paired with another defect, in zinc-blende GaSb", "Local modes of Zn_Ga–H_i in zinc-blende GaSb, by charge", "Local modes of Zn_Ga–H_i(0) across hosts"], "method": "Every value is calculated by DFT, and not measured, in the plane-wave PAW program VASP 6.6.1, and is in the meta-GGA r²SCAN unless it's under another method's name. The cell has 64 sites, on the lattice of r²SCAN in our DFT code, with a shifted 2×2×2 k-mesh, a cutoff of 500 eV and the PAW files Ga_d_GW, H_GW, Sb_GW and Zn_GW. Each run began with a rough one in PBEsol. The form and spin that it starts from were the lowest at this charge in HSE06, in a search of many sites, shapes and spins in our DFT code, on an earlier build, in which this charge is stable for some Fermi levels. That leaves out states whose carrier spreads into the host's bands. Such a search misses a lower form in about 4% of cases. r²SCAN relaxed that start, and moved the light atom (H#1) by ±0.02 Å along three axes. The other force constants began as the perfect supercell's in r²SCAN, with guessed springs for new bonds. Those that a local mode needs were then calculated, by further moves along it, until at least 95% of it lay along calculated moves. That analysis is by our own code. To compare methods, r²SCAN, the screened hybrid HSE06 and the GGAs PBEsol and RPBE were each set to relax the defect in a cell of 64 sites with one k-point, and to move it there along the highest of those modes, up to three (only the highest of a degenerate set), allowing for a small change in their shape. All keep that one lattice. Each method's own would change its values. A stretch's anharmonic levels solve Schrödinger's equation on r²SCAN's curve along that mode alone. That leaves out its coupling to bends, rotation and the neighbours' own motion, which matters most for H between two atoms or in a strong hydrogen bond. There is no dispersion term, spin–orbit coupling, temperature or zero-point expansion of the lattice.", "lab_check": "For modes of H, r²SCAN passed a check against 43 measured lines, mostly stretches, in Si, Ge, III–V and II–VI compounds and oxides. Taking the anharmonic fundamental where one is given, it was 3.3% off on average and 12% at worst, and its changes between defects in one host were 15% off, with the right sign in all 61 that were over 3%. Ten of those stretches have only a harmonic value, which was 5% too high on average. With the same anharmonic shifts, HSE06 was about 4% off (mostly too high), PBEsol 6% (mostly too low) and RPBE 3%. Over both H and heavier atoms, 45 isotope shifts were 4.6% off. Most of the measured lines were read in abstracts, reviews and tables, and no mode in a gap of the host's bands was among them.", "known_error": "No larger cell was tried in this host. In silicon, a cell of this size with this k-mesh mostly gave wavenumbers up to 3% lower than one of 216 sites, and another structure for H beside Pt or Ag. Harder PAW files at 950 eV changed 115 defects' modes by 0.5% on average and 7% at most. Moving every atom changed three defects' by at most 0.2%. A mode near a band's edge can count as local in one cell and not in another, and one can be missed if it's weakly localised, above all in a gap, or if it lies mostly on a displaced neighbour. Under 1,000 cm⁻¹ HSE06's values, which come from its forces, are now and then rough. ", "definitions": "A local mode here lies outside the perfect crystal's phonon bands (over 1% above their top, or in a gap and 2.5% clear of them), and has at least 30% of its kinetic energy on the light atoms and their neighbours. The defect's other atoms may have modes of their own, which are given apart, and only where they were calculated and lie over 2% above the bands. The point group is that of the atoms within about 3 Å of the defect, to 0.05 Å. Modes that it makes degenerate are given as one, at their mean, since the cell's shape and its k-points can split them, and can lower the point group too. Wavenumbers are harmonic unless they're called anharmonic, and are for each element's commonest isotope. Whether a mode shows in infrared absorption or Raman scattering isn't calculated. A light atom's force constants and own wavenumbers are with every other atom held, along its three principal axes, and aren't lines of a spectrum. Its quartiles are those of the wavenumbers among which its kinetic energy along that axis is shared once all atoms move. Inside the host's bands these are rough, since they rest mostly on the perfect crystal's force constants, and are no sharp lines. A small v is a vacancy.", "structure_in_r²SCAN": {"shape": "One H lies between the sites, with 1 Sb at 1.73 Å and 1 Zn at 1.79 Å. One Zn lies 0.48 Å from a 4-fold site of Ga, with 1 H at 1.79 Å and 3 Sb at 2.57 Å. Those two atoms are 1.79 Å apart.", "point_group": "C3v", "atoms_Å": {"H#1": "0.000 0.000 0.000", "Sb#2": "1.011 0.980 1.010", "Zn#3": "-1.023 -1.059 -1.025"}, "largest_force_left_eV/Å": 0.008}, "electrons_in_r²SCAN": {"net_spin_μB": 0, "least_gap_within_one_spin_at_the_k_point_eV": 0.99, "energies_of_other_net_spins_above_it_unrelaxed_with_64_sites_and_one_k_point_eV": {"2 μB": 1.01}}, "top_of_the_host's_phonon_bands_in_r²SCAN": "232 cm⁻¹, from the force constants of a perfect cell of 216 sites. Those lack the long-range field of the longest longitudinal optical waves, which may lie higher, or in a gap. Without that field a gap among the optical bands can also close, and a mode in it then isn't listed.", "local_modes": [{"r²SCAN_wavenumber_cm⁻¹": 1912, "degeneracy": 1, "lies": "724% above the host's phonon bands", "motion": "It mainly stretches Sb#2–H#1.", "shares_of_its_kinetic_energy": {"H#1": 0.99}, "moves_for_a_longest_of_1": {"H#1": "-0.58 -0.57 -0.58"}, "changes_of_bonds_with_those_moves": {"H#1–Sb#2": 1.01, "H#1–Zn#3": -1.0}, "direction_of_H#1's_move": "0° from a ⟨111⟩ direction", "isotopes_in_r²SCAN": [{"change": "D in place of H at H#1", "wavenumber_cm⁻¹": 1356, "shift_cm⁻¹": -555.7, "ratio_of_H's_to_D's": 1.41}], "anharmonic_in_r²SCAN": {"fundamental_cm⁻¹": "not given, as the stretch pulls on the neighbours too hard for one coordinate to describe it, which makes its harmonic value rough too", "change_in_Sb#2–H#1_in_Å_and_energy_in_eV": ["-0.338 1.236", "-0.169 0.239", "0.000 0.000", "0.169 0.167", "0.338 0.654", "0.507 1.630"]}, "by_method_with_64_sites_and_one_k_point_cm⁻¹": {"r²SCAN": 1878, "HSE06": 1924, "PBEsol": 1762, "RPBE": 1777}, "methods'_range_as_%_of_their_mean": 8.8}, {"r²SCAN_wavenumber_cm⁻¹": 302, "degeneracy": 2, "split_in_this_cell_into_cm⁻¹": [302, 301], "lies": "30% above the host's phonon bands", "motion": "H#1 moves across its bonds to Sb#2 and Zn#3: a bend, or wag.", "shares_of_its_kinetic_energy": {"H#1": 0.81, "Sb#2": 0.03, "Zn#3": 0.03}, "isotopes_in_r²SCAN": [{"change": "D in place of H at H#1", "no_value": "It then mixes with other modes, or no longer counts as local."}], "note": "In a cell of 64 sites with one k-point it changed its shape, or by over 6%, so its value is less sure, and the methods aren't compared on it."}], "light_atoms_in_r²SCAN": [{"atom": "H#1", "neighbours_Å": {"Sb#2": 1.733, "Zn#3": 1.794}, "angle_between_them_°": 178, "principal_axes": [{"axis": "-0.58 -0.57 -0.58", "force_constant_eV/Å²": 13.5, "own_wavenumber_cm⁻¹": 1906, "quartiles_cm⁻¹": [1910, 1910, 1910]}, {"axis": "-0.61 -0.16 0.77", "force_constant_eV/Å²": 0.3, "own_wavenumber_cm⁻¹": 284, "quartiles_cm⁻¹": [300, 300, 300]}, {"axis": "0.54 -0.80 0.26", "force_constant_eV/Å²": 0.3, "own_wavenumber_cm⁻¹": 282, "quartiles_cm⁻¹": [300, 300, 300]}], "harmonic_zero_point_energy_saved_by_D_meV": 44}], "bonds_by_method_with_64_sites_and_one_k_point_Å": {"H#1–Sb#2": {"r²SCAN": 1.737, "HSE06": 1.725, "PBEsol": 1.766, "RPBE": 1.76}}, "host_crystal": {"primitive_cell_Å": ["3.0663 -3.0663 0.0000", "-3.0662 0.0000 -3.0659", "3.0663 3.0663 0.0000"], "supercell_matrices": {"64 sites": [[2, 4, 2], [2, 0, 2], [2, 0, -2]]}}, "run_times": ["r²SCAN relaxation, force constants and local modes, in VASP, in the small cell, on a 2×2×2 k-mesh (65 atoms): 6,622 s on 32 vCPUs (AMD EPYC).", "r²SCAN relaxation and displacements, in VASP, in the small cell (65 atoms): 2,043 s on 16 vCPUs (AMD EPYC).", "HSE06 relaxation and displacements, in VASP, in the small cell (65 atoms): 2,207 s on 32 vCPUs (AMD EPYC).", "PBEsol relaxation and displacements, in VASP, in the small cell (65 atoms): 620 s on 16 vCPUs (AMD EPYC).", "RPBE relaxation and displacements, in VASP, in the small cell (65 atoms): 1,187 s on 16 vCPUs (AMD EPYC).", "r²SCAN single point at another spin, in VASP, in the small cell (65 atoms): 157 s on 32 vCPUs (Intel Xeon)."]}